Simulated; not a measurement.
{"title": "Ordered monolayers of R–PO(OH)₂ (R = undec-10-enyl) on bare GaN(10-10)", "method": "Plane-wave PAW DFT in VASP 6.6.1, at 0 K with no vibrations. rev-vdW-DF2 relaxed the structures, and r²SCAN+rVV10, optB88-vdW and BEEF-vdW are single points on those. The three vdW-DFs use VASP's recommended PAW datasets at 500 eV, and r²SCAN+rVV10 harder ones at 600 eV. The single points have real-space projectors, a dipole correction and on a metal a finer mesh of k-points than the relaxations. Smearing is Gaussian, of 0.15 eV on a metal and otherwise 0.03, and energies are extrapolated to none. At each density, rigid molecules with extended chains were packed from random starts, the learned potential PET-MAD-S with D3 relaxed and varied the best of those, and DFT relaxed the lowest few. The free molecule is the lowest of up to four conformers, with its chain extended. A second search on the potential began from the lowest arrangements of the heads and their protons that it had found with ethyl tails.", "known_errors": "This kind of calculation missed our marks against measured monolayers, each of which was compared at its measured density, or else at the one with the lowest energy per molecule. For 33 layers the change of work function was off by 0.5 to 0.6 eV (69 to 87%, by the functional), mostly too negative, which is about as poor as guessing one value. Only 8 of those were measured from a clean face, and there rev-vdW-DF2 was off by 0.4 eV (56%). The tilts of 22 were off by 23° (109%), mostly too large. The thicknesses of 13 were off by 18%, and the densities of 18 by 19%, both mostly too small. The energies are unchecked. A second, harder search of 55 random layers found a packing over 0.1 eV lower for 3 of them, by up to 0.3 eV (16%). It moved their changes of work function, which depend strongly on the packing, by about 0.14 eV (12%) on average, and by up to 1.6 eV. Finer k-points moved 16 layers' energies by at most 0.02 eV (0.3% on average). The layer is a perfect crystal with at most three molecules in its cell, on a flat face. So small a cell can space the heads unevenly, which overstates a layer's crowding. A real layer has disordered chains, domains and pinholes, and may rebuild the face, as thiolates do on Cu, Ag and Au by binding adatoms. The search started from the stated form of the head, with acidic protons free to move, so another form may be lower. No barrier to forming the layer, or to its falling apart, was calculated. The energies leave out the entropy that a gas loses on binding, and any solvent, so they don't by themselves say which density forms. ", "face": {"name": "bare GaN(10-10)", "made": "The slab was cut from the bulk crystal, with 4 bilayers and a bare, relaxed back. The lowest 2 are held. It keeps the lattice constants of r²SCAN+rVV10, and was relaxed again in each layer's own cell."}, "molecule": {"formula": "C₁₁H₂₃O₃P", "smiles": "OP(=O)(O)CCCCCCCCCC=C", "R": "undec-10-enyl"}, "equation": "R–PO(OH)₂ → RPO₃H* + H*", "notation": "* marks what is on the face, and a negative energy is downhill from the clean face and the gas. The H* is on one of the face's anions. A tilt is from the face's normal, and the thickness runs from the clean face's highest atom to each molecule's highest, both other than H, and is averaged over the cell's molecules. The change of work function is that of the vacuum level over the face, against that under the slab. It leaves out band bending.", "layers": [{"molecules_per_nm²": 4.06, "area_per_molecule_Å²": 24.7, "molecules_in_the_cell": 2, "k_points": "2×3", "energy_of_the_equation_per_molecule_eV": {"rev-vdW-DF2": -5.06, "r²SCAN+rVV10": -5.42, "optB88-vdW": -5.6, "BEEF-vdW": -4.61}, "energy_per_area_in_rev-vdW-DF2_eV_per_nm²": -20.5, "change_of_work_function_eV": {"rev-vdW-DF2": 0.74, "r²SCAN+rVV10": 0.87, "optB88-vdW": 0.76, "BEEF-vdW": 0.92}, "tilt_of_each_tail_degrees": [42, 44], "thickness_Å": 13.3, "gauche_bonds_within_the_cell's_tails": 0, "each_molecule's_bonds_to_the_face_Å": ["O–Ga 1.86", "O–Ga 1.85, O–Ga 1.86"], "packings_relaxed_with_the_potential": 480, "DFT's_other_packings_above_it_eV_per_molecule": [0.05, 0.07, 0.1], "notes_on_the_results": {"doubts": ["Protons moved as it relaxed. In each cell the molecules have given 3 to the face, where by the equation they give 2. The values are of the relaxed structure."]}}, {"molecules_per_nm²": 3.04, "area_per_molecule_Å²": 32.9, "molecules_in_the_cell": 1, "k_points": "3×3", "energy_of_the_equation_per_molecule_eV": {"rev-vdW-DF2": -5.83, "r²SCAN+rVV10": -6.27, "optB88-vdW": -6.33, "BEEF-vdW": -5.39}, "energy_per_area_in_rev-vdW-DF2_eV_per_nm²": -17.7, "change_of_work_function_eV": {"rev-vdW-DF2": 0.68, "r²SCAN+rVV10": 0.82, "optB88-vdW": 0.7, "BEEF-vdW": 0.86}, "tilt_of_each_tail_degrees": [58], "thickness_Å": 10.5, "gauche_bonds_within_the_cell's_tails": 0, "each_molecule's_bonds_to_the_face_Å": ["O–Ga 1.84, O–Ga 1.85"], "packings_relaxed_with_the_potential": 240, "DFT's_other_packings_above_it_eV_per_molecule": [0.0, 0.05], "notes_on_the_results": {"doubts": ["Protons moved as it relaxed. In each cell the molecules have given 2 to the face, where by the equation they give 1. The values are of the relaxed structure."]}}, {"molecules_per_nm²": 2.43, "area_per_molecule_Å²": 41.1, "molecules_in_the_cell": 2, "k_points": "1×3", "energy_of_the_equation_per_molecule_eV": {"rev-vdW-DF2": -5.81, "r²SCAN+rVV10": -6.26, "optB88-vdW": -6.34, "BEEF-vdW": -5.33}, "energy_per_area_in_rev-vdW-DF2_eV_per_nm²": -14.1, "change_of_work_function_eV": {"rev-vdW-DF2": 0.93, "r²SCAN+rVV10": 1.05, "optB88-vdW": 0.95, "BEEF-vdW": 1.1}, "tilt_of_each_tail_degrees": [68, 59], "thickness_Å": 8.5, "gauche_bonds_within_the_cell's_tails": 1, "each_molecule's_bonds_to_the_face_Å": ["O–Ga 1.86, O–Ga 1.87", "O–Ga 1.84, O–Ga 1.86"], "packings_relaxed_with_the_potential": 479, "DFT's_other_packings_above_it_eV_per_molecule": [0.19], "notes_on_the_results": {"doubts": ["Protons moved as it relaxed. In each cell the molecules have given 4 to the face, where by the equation they give 2. The values are of the relaxed structure."]}}], "between_the_densities": {"molecules_per_nm²_with_the_lowest_energy_per_molecule": {"rev-vdW-DF2": 3.04, "r²SCAN+rVV10": 3.04, "optB88-vdW": 2.43, "BEEF-vdW": 3.04}, "one_density_is_within_0.05_eV_of_the_lowest_in_every_method": true, "energy_of_each_added_molecule_eV": {"from 2.43 to 3.04 per nm²": {"rev-vdW-DF2": -5.9, "r²SCAN+rVV10": -6.3, "optB88-vdW": -6.3, "BEEF-vdW": -5.6}, "from 3.04 to 4.06 per nm²": {"rev-vdW-DF2": -2.8, "r²SCAN+rVV10": -2.9, "optB88-vdW": -3.4, "BEEF-vdW": -2.3}}, "note": "An added molecule's energy is a small difference between two layers, which magnifies their errors several times."}, "structure_of_one_layer": {"molecules_per_nm²": 4.06, "cell_Å": [[-8.053, 1.516, 0.0], [-0.323, -6.063, 0.0], [0.0, 0.0, 48.0]], "atoms_Å": ["Ga -1.47 -0.62 1.25 held", "N -2.65 -5.10 1.00 held", "Ga -1.55 -3.80 1.80 held", "N -2.48 -2.09 1.88 held", "Ga -0.33 -6.04 3.78 held", "N -1.26 -4.34 3.73 held", "Ga -8.21 -1.52 4.62 held", "N -1.09 -1.32 4.65 held", "Ga -6.99 -3.79 6.51", "N -7.91 -2.07 6.49", "Ga -1.56 -3.78 7.41", "N -2.49 -2.06 7.46", "Ga -8.07 1.52 9.28", "N -1.27 -4.35 9.23", "Ga -0.17 -3.07 10.19", "N -3.90 -2.82 10.16", "Ga -7.06 -3.65 1.25 held", "N -7.91 -2.07 1.00 held", "Ga -6.81 -0.77 1.80 held", "N -7.74 0.94 1.88 held", "Ga -5.59 -3.01 3.78 held", "N -6.52 -1.31 3.73 held", "Ga -5.42 -0.00 4.62 held", "N -6.68 -4.35 4.65 held", "Ga -4.19 -2.26 6.51", "N -5.12 -0.55 6.50", "Ga -6.82 -0.76 7.43", "N -7.76 0.96 7.43", "Ga -5.60 -3.03 9.28", "N -6.52 -1.32 9.29", "Ga -5.41 -0.01 10.24", "N -1.08 -1.35 10.19", "Ga -4.27 -2.13 1.25 held", "N -5.12 -0.56 1.00 held", "Ga -4.02 0.75 1.80 held", "N -5.27 -3.61 1.88 held", "Ga -2.80 -1.50 3.78 held", "N -3.73 0.21 3.73 held", "Ga -2.95 -4.55 4.62 held", "N -3.88 -2.83 4.65 held", "Ga -1.40 -0.75 6.51", "N -2.66 -5.10 6.49", "Ga -4.35 -5.30 7.44", "N -5.28 -3.59 7.43", "Ga -2.80 -1.49 9.31", "N -3.71 0.22 9.31", "Ga -2.95 -4.50 10.21", "N -6.67 -4.38 10.14", "O -6.52 0.09 13.91", "P -5.15 0.36 13.16", "O -5.05 -0.67 11.94", "O -5.00 1.77 12.66", "C -3.91 -0.15 14.37", "C -4.21 -1.39 15.21", "C -3.14 -1.58 16.30", "C -3.36 -2.79 17.20", "C -2.23 -2.99 18.22", "C -2.41 -4.22 19.11", "C -1.27 -4.42 20.11", "C -1.51 -5.58 21.06", "C -0.42 -5.73 22.13", "C -0.73 -6.82 23.12", "C 0.08 -7.83 23.44", "H -1.13 -1.03 11.19", "H -3.80 0.73 15.03", "H -2.95 -0.26 13.83", "H -5.21 -1.29 15.68", "H -4.26 -2.29 14.56", "H -2.15 -1.65 15.82", "H -3.11 -0.67 16.93", "H -4.33 -2.70 17.73", "H -3.45 -3.71 16.58", "H -1.27 -3.05 17.69", "H -2.16 -2.08 18.86", "H -2.50 -5.12 18.47", "H -3.37 -4.14 19.65", "H -0.32 -4.57 19.56", "H -1.13 -3.49 20.70", "H -1.60 -6.53 20.48", "H -2.49 -5.44 21.56", "H -0.34 -4.77 22.66", "H 0.56 -5.92 21.65", "H -1.72 -6.75 23.60", "H 1.07 -7.92 22.98", "H -0.20 -8.58 24.17", "O -2.46 -4.58 11.99", "P -1.05 -4.70 12.67", "O -0.67 -6.17 12.76", "O 0.01 -3.86 11.86", "C -1.17 -3.85 14.25", "C 0.02 -4.15 15.17", "C -0.21 -5.37 16.06", "C 0.98 -5.68 16.96", "C 0.77 -6.90 17.85", "C 1.91 -7.13 18.83", "C 1.73 -8.37 19.70", "C 2.89 -8.61 20.67", "C 2.76 -9.93 21.43", "C 3.93 -10.20 22.34", "C 3.84 -10.57 23.62", "H -6.76 -4.07 11.12", "H -2.13 -4.13 14.72", "H -1.23 -2.78 13.99", "H 0.95 -4.28 14.57", "H 0.20 -3.26 15.80", "H -1.11 -5.20 16.68", "H -0.43 -6.25 15.43", "H 1.88 -5.83 16.33", "H 1.20 -4.79 17.59", "H -0.18 -6.78 18.41", "H 0.64 -7.79 17.21", "H 2.02 -6.24 19.48", "H 2.86 -7.21 18.27", "H 0.78 -8.30 20.26", "H 1.62 -9.26 19.04", "H 2.95 -7.77 21.39", "H 3.84 -8.60 20.11", "H 2.69 -10.75 20.68", "H 1.82 -9.97 22.01", "H 4.92 -10.08 21.89", "H 2.88 -10.71 24.11", "H 4.74 -10.76 24.22", "H -4.11 -2.58 11.15", "H -7.60 -5.43 13.49"]}, "run_times": ["rev-vdW-DF2 relaxation of a molecule in VASP, with the learned potential PET-MAD-S choosing the steps, 3 runs (38 atoms): 414 to 546 s each on 32 vCPUs (AMD EPYC, Intel Xeon).", "single points of a molecule in VASP, in rev-vdW-DF2, optB88-vdW, BEEF-vdW (38 atoms): 464 s on 32 vCPUs (AMD EPYC).", "single points of a molecule in VASP, in r²SCAN+rVV10 (38 atoms): 563 s on 32 vCPUs (AMD EPYC).", "search over packings with the learned potential PET-MAD-S and D3, 20 runs (74 to 156 atoms): 721 to 2,202 s each on 32 vCPUs (AMD EPYC, Intel Xeon).", "rev-vdW-DF2 relaxation in VASP, with the learned potential PET-MAD-S choosing the steps, 12 runs (70 to 156 atoms): 375 to 1,982 s each on 32 vCPUs (AMD EPYC, Intel Xeon).", "rev-vdW-DF2 relaxation in VASP, with the learned potential PET-MAD-S choosing the steps, 6 runs (32 to 48 atoms): 432 to 823 s each on 16 vCPUs (AMD EPYC).", "single points in VASP, in rev-vdW-DF2, optB88-vdW, BEEF-vdW, 4 runs (70 to 156 atoms): 494 to 3,141 s each on 32 vCPUs (AMD EPYC, Intel Xeon).", "single points in VASP, in r²SCAN+rVV10, 6 runs (32 to 156 atoms): 1,507 to 5,951 s each on 32 vCPUs (AMD EPYC, Intel Xeon).", "single points in VASP, in rev-vdW-DF2, with spin, 3 runs (70 to 156 atoms): 417 to 1,747 s each on 32 vCPUs (AMD EPYC, Intel Xeon).", "single points in VASP, in rev-vdW-DF2, optB88-vdW, BEEF-vdW, 2 runs (32 to 48 atoms): 788 to 1,329 s each on 16 vCPUs (AMD EPYC, Intel Xeon).", "search over packings with the learned potential PET-MAD-S and D3, 10 runs (45 to 70 atoms): 197 to 588 s each on 16 vCPUs (AMD EPYC, Intel Xeon)."]}